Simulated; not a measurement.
{"formula": "Pb4LuSb3O13", "space_group": "R3m", "property": "band gap", "method": {"name": "HSE06, without phonons or spin–orbit coupling, but for the values that name the coupling", "program": "dft", "known_error": "In our tests on 31 oxides and halides of Zn, Cd, Ga, In, Ge, Sn or Sb, HSE06's gap was nearly always narrower than the measured one, by 0.55 eV on average."}, "notes": ["The change that spin–orbit coupling makes to the gap is from HSE06 made self-consistent with it.", "Coordinates of k are in the reciprocal axes of the conventional cell."], "structure": {"cell": {"a": 7.536, "c": 18.54}, "sites": [["Pb", "3a", 0, 0, 0], ["Pb", "9b", 0.166, 0.834, 0.8306], ["Lu", "3a", 0, 0, 0.4973], ["Sb", "9b", 0.1672, 0.8328, 0.3305], ["O", "3a", 0, 0, 0.8768], ["O", "9b", 0.1308, 0.8692, 0.6807], ["O", "9b", 0.1444, 0.8556, 0.4348], ["O", "9b", 0.1921, 0.8079, 0.2272], ["O", "9b", 0.2019, 0.7981, 0.9797]], "relaxed_in": "r²SCAN", "starting_structure": "a guess, made by putting other elements into another crystal's structure, and relaxing or resizing it with learned potentials"}, "values": {"band_gap_eV": 2.47, "gap_type": "indirect", "valence_top_at": "zone-boundary point k = (0, 0.5, 1)", "conduction_bottom_at": "Γ", "least_direct_gap_eV": 3.06, "least_direct_gap_at": "Γ", "band_gap_with_spin_orbit_eV": 2.34, "least_direct_gap_with_spin_orbit_eV": 2.93}, "ground_state": {"method": "r²SCAN", "program": "dft", "energy_above_hull_meV_per_atom": 0, "band_gap_eV": 1.8, "band_gap_with_spin_orbit_eV": 1.63, "magnetic_order": "none"}, "run_times": {"this_property": ["HSE06 single point with band energies, 2 runs (21 atoms): 25 s (16 k-points, bands at 1 k-point) and 67 s (3×3×3 k-mesh, bands at 4 k-points) on 16 vCPUs (Intel Xeon).", "HSE06+SOC single point with band energies (21 atoms, 16 k-points, bands at 1 k-point): 2.7 min on 32 vCPUs (Intel Xeon).", "Together these used 1.9 vCPU-hours."]}}